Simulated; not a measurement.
{"series": "The wires of PtAl (B20) along [111]", "what_changes": "the diameter, and with it the cross-section's shape and any surplus element", "about": "These values are gathered from the members' own records, and the series may have further members that aren't given here. A pair of members is compared in the methods that have both. The methods disagree on it if two put it in opposite orders, each by more than any stated margin, and it's otherwise too close to tell if one is within that margin. Signs are counted likewise. A percentage is null where the mean size is within the margin. Agreement between methods doesn't show that they're right.", "quantities": [{"quantity": "the ballistic conductance per area along [111], in 1/(fΩ m²)", "methods_and_checks": [{"for": ["0.42 nm, of Al4Pt4", "0.59 nm, of Al8Pt8", "0.75 nm, of Al13Pt13", "1.09 nm, of Al27Pt27", "1.18 nm, of Al32Pt32"], "about": "Plane-wave DFT in VASP, for perfect, free-standing cuts through the crystal, relaxed in r²SCAN in their shortest repeat, and scaled to each other method's lattice. PBEsol+SOC has spin–orbit coupling. Sizes are nominal. The ballistic conductance counts the open channels at 300 K, and isn't a resistivity. It hasn't been checked against measurements."}, {"for": ["1.46 nm, of Al49Pt49"], "about": "Plane-wave DFT in VASP, for perfect, free-standing cuts through the crystal, relaxed in r²SCAN in their shortest repeat, and scaled to each other method's lattice. Sizes are nominal. The ballistic conductance counts the open channels at 300 K, and isn't a resistivity. It hasn't been checked against measurements."}], "members": [{"member": "0.42 nm, of Al4Pt4", "note": "An atom moved by 0.7 Å from the ideal cut, so this has partly rebuilt itself, and may no longer have the named faces or the crystal's packing. In r²SCAN, PBEsol, RPBE and PBEsol+SOC it has a gap, so only thermal carriers conduct, and their number is very unsure, as these functionals usually underestimate gaps. The work function is then counted from within that gap.", "r²SCAN": 0.0001, "PBEsol": 0.0006, "RPBE": 0.0004, "PBEsol+SOC": 0.0016}, {"member": "0.59 nm, of Al8Pt8", "note": "An atom moved by 1.7 Å from the ideal cut, so this has partly rebuilt itself, and may no longer have the named faces or the crystal's packing.", "r²SCAN": 0.271, "PBEsol": 0.328, "RPBE": 0.347, "PBEsol+SOC": 0.331}, {"member": "0.75 nm, of Al13Pt13", "note": "An atom moved by 1.5 Å from the ideal cut, so this has partly rebuilt itself, and may no longer have the named faces or the crystal's packing. In r²SCAN, PBEsol, RPBE and PBEsol+SOC the conductance changes by over half within 0.1 eV of the chemical potential, so a small error in the levels would move it much.", "r²SCAN": 0.373, "PBEsol": 0.346, "RPBE": 0.373, "PBEsol+SOC": 0.317}, {"member": "1.09 nm, of Al27Pt27", "note": "An atom moved by 0.8 Å from the ideal cut, so this has partly rebuilt itself, and may no longer have the named faces or the crystal's packing.", "r²SCAN": 0.265, "PBEsol": 0.259, "RPBE": 0.237, "PBEsol+SOC": 0.23}, {"member": "1.18 nm, of Al32Pt32", "r²SCAN": 0.246, "PBEsol": 0.246, "RPBE": 0.257, "PBEsol+SOC": 0.2}, {"member": "1.46 nm, of Al49Pt49", "r²SCAN": 0.309, "PBEsol": 0.314, "RPBE": 0.306}], "agreement": {"margin": 0.006, "all methods": {"on_each_member's_sign": {"agree": 5, "disagree": 0, "too_close_to_tell": 1}, "on_each_pair's_order": {"agree": 11, "disagree": 3, "too_close_to_tell": 1}}, "PBEsol against r²SCAN": {"on_each_member's_sign": {"agree": 5, "disagree": 0, "too_close_to_tell": 1}, "on_each_pair's_order": {"agree": 13, "disagree": 1, "too_close_to_tell": 1}, "mean_difference": 0.00492, "mean_absolute_difference_as_percent_of_the_mean_size": 6.5, "mean_absolute_difference_in_changes_between_members_as_percent_of_their_mean_size": 22.0}, "RPBE against r²SCAN": {"on_each_member's_sign": {"agree": 5, "disagree": 0, "too_close_to_tell": 1}, "on_each_pair's_order": {"agree": 12, "disagree": 2, "too_close_to_tell": 1}, "mean_difference": 0.00938, "mean_absolute_difference_as_percent_of_the_mean_size": 8.1, "mean_absolute_difference_in_changes_between_members_as_percent_of_their_mean_size": 27.3}, "PBEsol+SOC against r²SCAN": {"on_each_member's_sign": {"agree": 4, "disagree": 0, "too_close_to_tell": 1}, "on_each_pair's_order": {"agree": 8, "disagree": 1, "too_close_to_tell": 1}, "mean_difference": -0.0151, "mean_absolute_difference_as_percent_of_the_mean_size": 17.2, "mean_absolute_difference_in_changes_between_members_as_percent_of_their_mean_size": 36.3}}}, {"quantity": "the excess energy over the bulk and any surplus element, for the nominal surface, in J/m²", "methods_and_checks": [{"for": ["0.42 nm, of Al4Pt4", "0.59 nm, of Al8Pt8", "0.75 nm, of Al13Pt13", "1.09 nm, of Al27Pt27", "1.18 nm, of Al32Pt32"], "about": "Plane-wave DFT in VASP, for perfect, free-standing cuts through the crystal, relaxed in r²SCAN in their shortest repeat, and scaled to each other method's lattice. PBEsol+SOC has spin–orbit coupling. Sizes are nominal. The ballistic conductance counts the open channels at 300 K, and isn't a resistivity. It hasn't been checked against measurements."}, {"for": ["1.46 nm, of Al49Pt49"], "about": "Plane-wave DFT in VASP, for perfect, free-standing cuts through the crystal, relaxed in r²SCAN in their shortest repeat, and scaled to each other method's lattice. Sizes are nominal. The ballistic conductance counts the open channels at 300 K, and isn't a resistivity. It hasn't been checked against measurements."}], "members": [{"member": "0.42 nm, of Al4Pt4", "note": "An atom moved by 0.7 Å from the ideal cut, so this has partly rebuilt itself, and may no longer have the named faces or the crystal's packing. In r²SCAN, PBEsol, RPBE and PBEsol+SOC it has a gap, so only thermal carriers conduct, and their number is very unsure, as these functionals usually underestimate gaps. The work function is then counted from within that gap.", "r²SCAN": 2.07, "PBEsol": 2.2, "RPBE": 1.6}, {"member": "0.59 nm, of Al8Pt8", "note": "An atom moved by 1.7 Å from the ideal cut, so this has partly rebuilt itself, and may no longer have the named faces or the crystal's packing.", "r²SCAN": 1.9, "PBEsol": 2.03, "RPBE": 1.49}, {"member": "0.75 nm, of Al13Pt13", "note": "An atom moved by 1.5 Å from the ideal cut, so this has partly rebuilt itself, and may no longer have the named faces or the crystal's packing. In r²SCAN, PBEsol, RPBE and PBEsol+SOC the conductance changes by over half within 0.1 eV of the chemical potential, so a small error in the levels would move it much.", "r²SCAN": 2.09, "PBEsol": 2.2, "RPBE": 1.68}, {"member": "1.09 nm, of Al27Pt27", "note": "An atom moved by 0.8 Å from the ideal cut, so this has partly rebuilt itself, and may no longer have the named faces or the crystal's packing.", "r²SCAN": 2.1, "PBEsol": 2.18, "RPBE": 1.7}, {"member": "1.18 nm, of Al32Pt32", "r²SCAN": 2.09, "PBEsol": 2.18, "RPBE": 1.69}, {"member": "1.46 nm, of Al49Pt49", "r²SCAN": 2.1, "PBEsol": 2.18, "RPBE": 1.7}], "agreement": {"margin": 0.03, "all methods": {"on_each_member's_sign": {"agree": 6, "disagree": 0}, "on_each_pair's_order": {"agree": 5, "disagree": 0, "too_close_to_tell": 10}}, "PBEsol against r²SCAN": {"on_each_member's_sign": {"agree": 6, "disagree": 0}, "on_each_pair's_order": {"agree": 5, "disagree": 0, "too_close_to_tell": 10}, "mean_difference": 0.103, "mean_absolute_difference_as_percent_of_the_mean_size": 5.0, "mean_absolute_difference_in_changes_between_members_as_percent_of_their_mean_size": 38.5}, "RPBE against r²SCAN": {"on_each_member's_sign": {"agree": 6, "disagree": 0}, "on_each_pair's_order": {"agree": 5, "disagree": 0, "too_close_to_tell": 10}, "mean_difference": -0.415, "mean_absolute_difference_as_percent_of_the_mean_size": 20.2, "mean_absolute_difference_in_changes_between_members_as_percent_of_their_mean_size": 35.8}}}]}